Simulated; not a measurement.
{"reaction": "Al(CH3)3 + CF3 → Al(CH2)(CH3)2 + CHF3", "what": "Abstraction in the gas: CF3 takes H from C.", "about": "One reaction of two uncharged molecules in the gas. The first is a precursor for atomic layer or chemical vapour deposition, a fragment of one or the product of its earlier exchanges, and the other a co-reactant, etchant, by-product or radical that it may meet. Such reactions run where doses overlap, and are only analogues of those on a surface. The reaction was listed by rule, so the same pair may react faster in another way, and its molecules may never have been made. Each is taken as a monomer, though some, such as BH3 and many of Al's, dimerise. Formulas show which atoms are joined, and no multiple bonds.", "method": {"program": "PySCF 2.15.1, in Gaussian basis sets with density fitting. Elements beyond Kr have scalar-relativistic core potentials, and lighter ones no relativity.", "search": "The learned potential OrbMol-v2 searched each molecule's shapes, conformers and spins. It sought the path from random guesses with the bonds half made, and by drawing the free molecules together, and followed each saddle down on both sides. Isomers of one complex are taken to interconvert freely.", "structures": "The lowest few forms of each molecule and the lowest path's saddles were relaxed in ωB97X-D3(BJ), in def2-TZVP with def2-SVP on C and H. So were that path's intermediates, and the reactants' complex and the deepest one where the potential binds them by over 34 kJ/mol, in one whole spin. That functional also gave the harmonic vibrations (by finite differences), the dipoles, the Mayer bond orders and the Hirshfeld charges, whose free atoms are spherical, spin-restricted Hartree–Fock ones.", "energies": "Single points on those structures in def2-TZVPD, with no counterpoise correction. ωB97M-V is the main method, and each molecule has the spin that is lowest in it. Open shells are unrestricted, and so is a singlet saddle, pair's complex or molecule with a partly filled d shell, where ωB97X-D3(BJ) finds that lower. Those states were tested for stability only in that functional, from which the others start. The d⁰ molecules of Cr, Ru and Os were tested too, unless a doubt says otherwise, but are taken as open shells only where all four functionals prefer that by 8 kJ/mol or more, since exact exchange favours it. Other singlet molecules are restricted and untested. r²SCAN has no exact exchange, and usually puts barriers too low. Spin–orbit coupling is left out, but for the levels of free O, OH and halogen atoms, which are from separate first-order PBE0 runs in our DFT code.", "CCSD(T)": "On restricted Hartree–Fock orbitals with a frozen core, in def2-TZVPP, plus MP2's change on going to def2-QZVPP. It isn't extrapolated to a complete basis. Transition metals' outer s and p shells, and the d shells of Ga to Br and In to I, are correlated in these valence bases with no counterpoise correction, which overbinds their saddles and complexes (by up to 26 kJ/mol, or 39%, in a few tests in MP2).", "thermal_terms": "Ideal gases at 1 bar, of rigid rotors with unscaled harmonic vibrations, each in one conformer. The entropy of modes under about 100 cm⁻¹ is damped by Grimme's formula. All the methods share these terms.", "rates": "Transition-state theory from the free reactants over each saddle, with Eckart's tunnelling. That is in series with their meeting, as hard spheres 5 Å across, and with the products' parting, by detailed balance with such a meeting (or for a single product, with its falling apart at kT/h). They're forward rates, in the limit of high pressure, with any complex in a steady state. An error of 10 kJ/mol changes one eightfold at 300 °C. The shared entropies' error can be tenfold too, and isn't in the spread."}, "known_errors": ["Against measurements on small molecules, ωB97M-V missed three of our five marks. Its reaction enthalpies are off by 7 kJ/mol on average (8%) in 27 cases with no transition metal, which passed, and by 20 (24%) in 14 with one, which missed. Its 16 rates of abstraction are off threefold on average, which passed. Its 12 other rates are off twentyfold, and their changes between like cases by 106%, which missed. The worst are its only two of transition metals: Ti(NMe2)4 with NH3 is ten million times too slow, for no known reason, and Fe(CO)4 with H2, which changes spin, 20,000 times too fast. Its 20 activation energies are off by 7 kJ/mol (42%), which missed. In that order CCSD(T), which lacks that Ti case, is off by 6%, 16%, elevenfold, eightfold and 21%. Four more cases have no calculated rate. Nearly all the rates are of silanes and germanes, and none is of Mo, W, Ru, Rh or Ir, nor of an exchange between centres, a silylation, an addition to an oxo or a transfer of O.", "In 47 random cases with a rate, most of them small, a separate search from other random starts gave one over ten times higher in 1 (2%), by 300,000 times, and over ten times lower in 2.", "DFT refines only the potential's lowest saddle for a stage, unless that fails. "], "molecules": {"Al(CH3)3": {"spin": "singlet", "reacting_bonds": ["C–H 1.10 Å, order 0.94"], "dipole_D": 0.01, "symmetry_number": 6}, "CF3": {"spin": "doublet", "dipole_D": 0.29, "symmetry_number": 3}, "Al(CH2)(CH3)2": {"spin": "doublet", "charges_e": ["Al +0.56"], "dipole_D": 0.17, "symmetry_number": 2}, "CHF3": {"spin": "singlet", "reacting_bonds": ["C–H 1.10 Å, order 0.99"], "charges_e": ["C +0.21"], "dipole_D": 1.66, "symmetry_number": 3}}, "reaction_enthalpy_at_298_K_kJ_mol": {"ωB97M-V": -34.5, "PW6B95-D3(BJ)": -26.6, "PBE0-D3(BJ)": -26.0, "r²SCAN-D4": -26.4, "CCSD(T)": -38.9, "range": "12.9 kJ/mol, 42% of their mean size", "signs": "agree"}, "of_which_zero_point_kJ_mol": 2.2, "reaction_entropy_at_298_K_J_mol_K": 3.6, "ωB97M-V_reaction_free_energy_at_1_bar_kJ_mol": {"100 °C": -36.2, "200 °C": -37.0, "300 °C": -37.9, "400 °C": -38.9}, "paths": [{"whole_spin": "doublet", "tries": 208, "path": "The lowest found. A lower one may exist.", "stages": [{"saddle_between": "the reactants' complex and the products' complex, by descents on the potential, whose saddle is like this one", "imaginary_mode_cm-1": "1563i", "enthalpy_over_the_free_reactants_at_298_K_kJ_mol": {"ωB97M-V": 25.3, "PW6B95-D3(BJ)": 24.4, "PBE0-D3(BJ)": 20.6, "r²SCAN-D4": 12.8, "CCSD(T)": 29.5, "range": "16.7 kJ/mol, 74% of their mean size", "signs": "agree"}, "of_which_zero_point_kJ_mol": -9.0, "entropy_at_298_K_J_mol_K": -158.0, "parting": ["C–H 1.28 Å, order 0.59"], "forming": ["C–H 1.44 Å, order 0.41"], "charge_on_the_first_reactants_atoms_e": -0.02, "spin_on_them": 0.48, "structure_Å": "Al 0.00 0.00 0.00; C 0.76 1.80 0.01; H 1.18 2.08 -0.97; H 0.02 2.56 0.29; H 1.58 1.87 0.75; C 0.70 -1.30 -1.30; H -0.14 -1.06 -2.23; H 0.55 -2.38 -1.13; H 1.66 -1.13 -1.79; C -1.33 -0.60 1.29; H -0.85 -0.98 2.21; H -2.01 0.21 1.60; H -1.95 -1.42 0.90; F -0.90 0.27 -3.99; C -1.24 -0.44 -2.92; F -2.25 -1.26 -3.21; F -1.65 0.42 -1.95"}], "lowest_complexes_found": [{"what": "the reactants' complex", "enthalpy_over_the_free_reactants_at_298_K_kJ_mol": {"ωB97M-V": -14.0, "PW6B95-D3(BJ)": -13.3, "PBE0-D3(BJ)": -13.3, "r²SCAN-D4": -18.8, "range": "5.5 kJ/mol, 37% of their mean size", "signs": "agree"}, "entropy_at_298_K_J_mol_K": -144.2, "parting": ["C–H 1.10 Å, order 0.93"], "forming": ["C–H 3.39 Å, order 0.00"], "other_bonds_between_the_two": ["Al–C 2.62 Å, order 0.16"], "charge_on_the_first_reactants_atoms_e": -0.16, "spin_on_them": 0.14}]}], "rates": {"°C": [100, 200, 300, 400], "log10_rate_constant_cm3_per_molecule_and_s": {"ωB97M-V": [-17.6, -17.0, -16.5, -16.2], "PW6B95-D3(BJ)": [-17.5, -16.9, -16.5, -16.1], "PBE0-D3(BJ)": [-17.0, -16.5, -16.1, -15.8], "r²SCAN-D4": [-16.0, -15.7, -15.4, -15.2], "CCSD(T)": [-18.2, -17.5, -16.9, -16.5], "range": [2.2, 1.8, 1.5, 1.3]}, "ωB97M-V_log10_chance_per_collision": [-8.2, -7.6, -7.2, -6.9], "ωB97M-V_limited_at_300_°C_by": "a saddle", "ωB97M-V_tunnelling_factor_at_the_highest_saddle": [4.9, 2.7, 2.0, 1.6]}, "run_times": ["search over shapes, conformers and spins, with the learned potential OrbMol-v2, 4 runs (4 to 13 atoms): 11 to 34 s each on 4 vCPUs (AMD EPYC, Intel Xeon).", "ωB97X-D3(BJ) relaxations and vibrations, and single points in four functionals, in PySCF, 4 runs (4 to 13 atoms): 54 to 320 s each on 4 vCPUs (AMD EPYC).", "search for a reaction's path, with the learned potential OrbMol-v2, 2 runs (17 atoms): 205 to 484 s each on 16 vCPUs (AMD EPYC, Intel Xeon).", "ωB97X-D3(BJ) saddle search and vibrations, and single points in four functionals, in PySCF (17 atoms): 1,049 s on 8 vCPUs (AMD EPYC).", "ωB97X-D3(BJ) relaxation of a complex, its vibrations, and single points in four functionals, in PySCF (17 atoms): 1,525 s on 8 vCPUs (AMD EPYC).", "CCSD(T) in a triple-zeta basis, and MP2 in that and a quadruple-zeta one, in PySCF (17 atoms): 10,158 s on 32 vCPUs (AMD EPYC).", "CCSD(T) in a triple-zeta basis, and MP2 in that and a quadruple-zeta one, in PySCF, 2 runs (12 to 13 atoms): 398 to 1,495 s each on 8 vCPUs (AMD EPYC).", "CCSD(T) in a triple-zeta basis, and MP2 in that and a quadruple-zeta one, in PySCF, 2 runs (4 to 5 atoms): 69 to 154 s each on 4 vCPUs (AMD EPYC)."]}